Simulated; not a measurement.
{"formula": "AgTi2(AsO4)3", "space_group": "R-3c", "property": "band gap", "method": {"name": "HSE06, without phonons or spin–orbit coupling, but for the values that name the coupling", "program": "dft", "known_error": "In our tests on 25 oxides of early transition metals to which it gave 2 to 4 eV, HSE06 missed the measured gap, mostly an edge of absorption, by 0.4 eV on average, and was usually too wide."}, "notes": ["Coordinates of k are in the reciprocal axes of the conventional cell."], "structure": {"cell": {"a": 8.881, "c": 22.561}, "sites": [["Ag", "6b", 0, 0, 0], ["Ti", "12c", 0, 0, 0.1439], ["As", "18e", 0.2855, 0, 0.25], ["O", "36f", 0.0281, 0.1933, 0.1892], ["O", "36f", 0.0295, 0.1844, 0.9123]], "relaxed_in": "r²SCAN", "starting_structure": "a guess, made by putting other elements into another crystal's structure, and relaxing or resizing it with learned potentials"}, "values": {"band_gap_eV": 3.56, "gap_type": "direct", "valence_top_at": "Γ", "conduction_bottom_at": "Γ", "least_direct_gap_eV": 3.56, "band_gap_with_spin_orbit_eV": 3.47}, "ground_state": {"method": "r²SCAN", "program": "dft", "energy_above_hull_meV_per_atom": 0, "band_gap_eV": 2.15, "magnetic_order": "none"}, "notes_on_the_results": {"notes": ["The conduction bands are as low at a point near k = (0.2, 0, 0), to within 0.01 eV.", "The gap with spin–orbit coupling is HSE06's, less the 0.09 eV that the coupling takes from the gap in r²SCAN on this structure."]}, "run_times": {"this_property": ["HSE06 single point with band energies (36 atoms, 25 k-points, bands at 4 k-points): 59 s on 16 vCPUs (AMD EPYC).", "r²SCAN+SOC single point with band energies (36 atoms, 25 k-points, with a search for the band edges over many further k-points): 28 s on 16 vCPUs (AMD EPYC).", "Together these used 23 vCPU-minutes.", "Of these, the runs added for a study of the band edges with spin–orbit coupling (methods run: r²SCAN+SOC) used 7.5 vCPU-minutes.", "A calculation may also rest on runs that weren't added for it."]}}